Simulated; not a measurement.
{"material": "amorphous Si₉₅Ta₅ oxide", "family": "silicate, aluminate and oxynitride glasses", "design": {"Al": 0, "Mg": 0, "Sr": 0, "La": 0, "Y": 0, "Sc": 0, "Ta": 5, "Ti": 0, "nitrogen": 0}, "nominal_atomic_percent": {"Si": 31.41, "Ta": 1.65, "O": 66.94}, "method": "One small cell of this glass, which a learned potential quenched from the melt. r²SCAN in the DFT code relaxed the atoms without spin, in a cell whose volume the potential had set, and HSE06 was run on the result. A gap lies between a cell's highest filled and lowest empty levels at Γ, so tail and defect states count. The formation energy is from the elements' crystals and O₂ and N₂ molecules, with no correction. The quench is many orders of magnitude faster than any real melt's, and the glass has no hydrogen or pores, so a deposited film may be denser or lighter. This composition may crystallise or unmix when it is really melted.", "check_against_measurements": "None of these values has been checked against measurements.", "atoms_in_the_cell": {"O": 55, "Si": 25, "Ta": 2}, "shows_crystalline_order": false, "formation_energy_ev_per_atom": -2.883, "r2scan_gap_ev": 4.732, "hse06_gap_ev": 5.947, "relaxation": {"converged": true, "steps": 6, "energy_change_ev": -0.062, "largest_force_left_ev_per_angstrom": 0.036}, "structure_from_the_learned_potential": {"cubic_cell_side_angstrom": 10.801, "positions_angstrom": {"O": [[2.922, 8.939, 2.941], [0.894, 1.68, 4.656], [3.334, 2.372, 5.056], [7.098, 0.656, 1.917], [1.738, 2.469, 7.091], [5.134, 2.615, 1.665], [1.738, 9.549, 6.542], [0.209, 2.796, 2.401], [4.509, 0.032, 1.835], [9.11, 9.208, 1.106], [5.582, 5.22, 5.831], [0.533, 4.357, 0.209], [9.966, 6.597, 0.259], [9.789, 0.626, 2.831], [7.922, 5.416, 7.354], [4.695, 5.297, 0.861], [5.639, 8.713, 9.327], [7.689, 8.61, 7.716], [3.885, 8.501, 7.485], [5.977, 1.543, 9.302], [8.076, 1.353, 7.969], [4.503, 8.3, 1.019], [1.772, 6.814, 4.274], [2.393, 10.027, 0.482], [3.244, 0.297, 7.951], [10.737, 0.542, 7.246], [0.871, 9.71, 9.09], [8.416, 1.632, 10.656], [4.873, 4.534, 3.353], [1.262, 4.28, 5.079], [3.785, 2.723, 8.618], [3.685, 6.969, 9.835], [10.141, 8.77, 7.031], [4.066, 10.558, 5.602], [2.709, 3.726, 1.76], [1.715, 1.355, 9.651], [9.542, 3.312, 7.233], [6.041, 3.876, 8.062], [9.911, 6.027, 4.481], [10.501, 5.509, 8.566], [7.672, 10.256, 9.795], [8.61, 7.162, 2.413], [10.708, 0.308, 0.346], [8.517, 10.542, 5.95], [2.809, 6.638, 1.819], [8.379, 8.028, 5.115], [4.436, 6.954, 4.014], [0.682, 5.231, 2.639], [7.77, 7.696, 10.408], [7.073, 6.046, 4.001], [8.845, 4.378, 9.755], [5.461, 1.287, 3.954], [5.525, 6.463, 8.05], [9.275, 2.266, 4.734], [5.378, 1.797, 6.623]], "Si": [[9.148, 4.616, 8.118], [4.626, 7.648, 8.66], [6.284, 5.267, 7.3], [2.548, 1.73, 8.317], [8.638, 8.981, 6.42], [3.565, 9.563, 1.549], [3.287, 9.885, 6.869], [5.501, 5.716, 4.283], [5.587, 1.16, 2.32], [4.336, 4.029, 1.889], [0.468, 9.812, 7.512], [10.215, 5.235, 10.192], [4.561, 1.302, 5.294], [7.514, 1.06, 9.445], [7.24, 8.765, 9.282], [3.961, 6.774, 0.645], [1.24, 10.735, 10.335], [1.084, 3.995, 1.706], [5.306, 2.457, 8.124], [1.81, 2.765, 5.485], [2.987, 7.343, 3.311], [8.522, 6.815, 4.012], [10.434, 1.885, 3.624], [8.849, 7.621, 0.864], [0.679, 5.58, 4.202]], "Ta": [[8.931, 0.273, 1.177], [9.282, 1.485, 6.539]]}}, "structure_relaxed_by_dft": {"cubic_cell_side_angstrom": 10.801, "positions_angstrom": {"O": [[2.914, 8.927, 2.942], [0.907, 1.661, 4.637], [3.347, 2.378, 5.043], [7.077, 0.65, 1.887], [1.73, 2.466, 7.066], [5.115, 2.609, 1.657], [1.754, 9.576, 6.505], [0.219, 2.804, 2.396], [4.495, 0.029, 1.86], [9.106, 9.199, 1.17], [5.572, 5.203, 5.835], [0.527, 4.354, 0.203], [9.974, 6.605, 0.266], [9.761, 0.668, 2.795], [7.923, 5.423, 7.373], [4.704, 5.304, 0.857], [5.647, 8.718, 9.331], [7.727, 8.623, 7.747], [3.878, 8.529, 7.505], [5.966, 1.542, 9.297], [8.045, 1.311, 7.955], [4.494, 8.293, 1.017], [1.767, 6.804, 4.277], [2.395, 10.043, 0.481], [3.241, 0.325, 7.934], [10.727, 0.532, 7.254], [0.914, 9.714, 9.065], [8.41, 1.636, 10.642], [4.886, 4.523, 3.354], [1.257, 4.262, 5.04], [3.774, 2.747, 8.607], [3.692, 6.967, 9.827], [10.17, 8.754, 7.03], [4.077, 10.562, 5.592], [2.705, 3.752, 1.781], [1.707, 1.378, 9.644], [9.51, 3.29, 7.276], [6.045, 3.88, 8.076], [9.908, 6.008, 4.511], [10.498, 5.498, 8.574], [7.667, 10.262, 9.844], [8.623, 7.129, 2.424], [10.685, 0.272, 0.299], [8.56, 10.527, 5.96], [2.803, 6.626, 1.808], [8.391, 8.015, 5.133], [4.425, 6.94, 4.008], [0.642, 5.253, 2.622], [7.778, 7.701, 10.429], [7.067, 6.05, 4.019], [8.828, 4.402, 9.779], [5.482, 1.298, 3.955], [5.54, 6.488, 8.034], [9.292, 2.246, 4.742], [5.371, 1.808, 6.625]], "Si": [[9.139, 4.61, 8.143], [4.628, 7.658, 8.661], [6.286, 5.268, 7.297], [2.54, 1.752, 8.307], [8.665, 8.967, 6.434], [3.561, 9.557, 1.552], [3.297, 9.909, 6.865], [5.493, 5.708, 4.289], [5.585, 1.158, 2.317], [4.339, 4.036, 1.889], [0.497, 9.798, 7.495], [10.207, 5.24, 10.2], [4.571, 1.308, 5.288], [7.503, 1.059, 9.442], [7.25, 8.769, 9.307], [3.956, 6.77, 0.641], [1.249, 10.742, 10.318], [1.084, 4.016, 1.705], [5.293, 2.464, 8.125], [1.819, 2.754, 5.456], [2.976, 7.326, 3.3], [8.521, 6.8, 4.028], [10.441, 1.892, 3.617], [8.857, 7.621, 0.883], [0.67, 5.579, 4.191]], "Ta": [[8.925, 0.272, 1.148], [9.279, 1.465, 6.544]]}}, "run_times": ["a learned potential's quench at 7 K/ps in LAMMPS, 4 melts to a run, 4 runs (399 to 400 atoms): 4,268 to 5,563 s each on 4 vCPUs (AMD EPYC).", "a learned potential's quench of 6 small cells in LAMMPS (82 atoms): 304 s on 4 vCPUs (AMD EPYC).", "r²SCAN relaxation, 6 runs (82 atoms): 24 to 51 s each on 16 vCPUs (AMD EPYC, Intel Xeon).", "r²SCAN single point, 6 runs (82 atoms): 5 to 14 s each on 16 vCPUs (AMD EPYC, Intel Xeon).", "HSE06 single point, 6 runs (82 atoms): 16 to 26 s each on 16 vCPUs (AMD EPYC)."]}